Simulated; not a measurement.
{"what": "One Kr atom of 50 eV hits bare Si(100), with buckled dimers (p(2×2)), along the normal, as an ion from a plasma would", "aimed_at": "a point 0.1 Å from the highest Si atom", "series": "Other records change one of the energy, the projectile, the angle, the aim and the surface.", "method": "Born–Oppenheimer dynamics on r²SCAN forces from plane-wave PAW DFT in VASP, at a cutoff of 400 eV, with the PAW files Si_GW, H_GW and Kr_GW, the Γ point, Gaussian smearing of 0.08 eV and no dipole correction. Our script moved the atoms by velocity Verlet, with a varying time step. The slab was relaxed in r²SCAN, to forces of 0.04 eV/Å, and starts at rest, with no thermal or zero-point motion. The Kr arrives as a neutral atom with 50 eV far from the surface, and stands for an ion that has been neutralised on its way in. The atoms at the slab's back are on weak springs, with friction and a mass of at least 16 daltons, so that they take up the shock as a deep solid would. Atoms over 6.1 Å to the side of the first contact have a weaker friction, which takes up what would have spread sideways, unless the projectile has touched them or they're off their sites. Spin-polarised states are tried as atoms come loose. They're also tried every 70 steps while a bond is broken. If a trial's state is lower, and the atom or group that gains the moment is loose, that gets the difference back as motion, having been pulled back by too high a state. Otherwise the difference is lost. Whatever comes clear of the slab is taken out of the cell, and its energy is corrected for the rest of its way by calculating it and the slab apart. The run ends 60 fs after the last atom had 1 eV or was on its way out, or at a limit of time or steps. It goes on for up to 510 fs after the hardest collision while a halogen, or a projectile heavier than He, is driven in and most of the energy is potential, since it may then rebound. If a bond has changed, an atom other than H is over 2 Å from its place, or the slab has gained or lost an atom, it's then relaxed with its back held, which is a sudden quench. Any fall to another spin state that VASP made by itself, between trials, counts in the total's error.", "surface": "The slab was cut from the bulk crystal, with 7 atomic layers and an H-capped back. The lowest 2 layers and their H are held. The p(2×2) buckling stands in for the real face's closely related c(4×2). For this impact it was repeated sideways, to 2 times the area and thickened by 2.7 Å of its crystal. The cell is Si₁₄₄H₃₂, over 236 Å², and 11.9 Å thick. Here only 64 atoms count as its back, and the rest are free.", "known_errors": "This is one trajectory, and no yield or mean. The first collision changes smoothly with the aim and the energy, but what leaves and what damage stays can change wholly with a shift of a few tenths of an Å, as a real surface's vibrations would bring. The surface is undamaged, where one under a plasma is soon disordered. The electrons stay in their ground state, so an ion's neutralisation energy and any heating of the electrons are left out. Along the part of its path that lies no more than 1 Å outside the slab, Lindhard and Scharff's formula puts the projectile's loss to them at 1.1 eV (2% of its energy), which is only a rough guide for so slow an atom. The usual cells' sizes and frictions were tested with the learned potential NEP89 and a ZBL repulsion, on 780 impacts of Ar at 25 to 75 eV on 13 surfaces, against cells of about 800 to 1,500 atoms, which for the amorphous ones were wider but no deeper. The projectile's fate was the same in 97%, and the energy that it kept differed by a mean 0.4% of the impact's. Where either cell lost an atom off its top, both lost as many in about 70%. The counts of broken bonds differed by 28% of their mean. This sort of impact hasn't been checked against measurements.", "depths": "Depths count down from the host's top, which is the highest atom of its own elements in the slab at rest, outside any loose molecule, and are negative above that. Bonds are judged by distance.", "first_atoms_near_the_line_of_flight_in_r²SCAN": [{"atom": "Si", "depth_Å": 0.01, "off_the_line_by_Å": 0.1, "bonded_to": "3 Si", "its_shortest_bond_Å": 2.32}, {"atom": "Si", "depth_Å": 1.45, "off_the_line_by_Å": 1.82, "bonded_to": "4 Si", "its_shortest_bond_Å": 2.33}, {"atom": "Si", "depth_Å": 1.45, "off_the_line_by_Å": 1.99, "bonded_to": "4 Si", "its_shortest_bond_Å": 2.33}, {"atom": "Si", "depth_Å": 4.31, "off_the_line_by_Å": 1.22, "bonded_to": "4 Si", "its_shortest_bond_Å": 2.33}], "outcome_in_r²SCAN": "The Kr is still trapped at the end, and once relaxed lies 3.9 Å beneath the host's top, 2.75 Å from the nearest Si. Nothing leaves within 539 fs. Once relaxed, atoms of the slab that have moved by over 1 Å: 7 Si (the deepest began 5.5 Å beneath the host's top), of which 1 took a like atom's place. The furthest move is 6.28 Å. Bonds between its remaining atoms that are broken: 11 Si–Si. New ones: 20 Si–Si (2.34 to 2.77 Å).", "the_trajectory_in_r²SCAN": {"fs": 539, "steps": 227, "the_projectile's_greatest_depth_Å": 4.4, "its_closest_approaches_Å": {"Si": 1.59}, "falls_to_a_lower_electronic_state": ["0.10 eV at 90 fs", "0.07 eV at 497 fs"], "greatest_kinetic_energy_of_one_of_the_slab's_atoms_eV": {"Si": {"in_the_trajectory": 30.85, "from_a_head-on_collision_of_two_free_atoms": 37.6}}, "where_the_energy_is_at_the_end_eV": {"the_motion_of_all_that_left": 0.0, "the_motion_of_all_that_stayed": 8.55, "potential_energy": 19.48, "taken_up_by_friction": 21.66, "lost_in_changes_of_electronic_state": 0.21, "lost_by_the_total's_error": 0.11}, "some_steps": {"columns": ["fs", "the projectile's depth, Å", "its kinetic energy, eV", "its nearest atom, Å", "the slab's kinetic energy, eV", "the potential energy, eV"], "rows": [[1.2, -3.87, 49.99, "Si 3.88", 0.0, 0.01], [7.3, -3.22, 49.82, "Si 3.23", 0.0, 0.2], [13.4, -2.57, 48.9, "Si 2.59", 0.02, 1.1], [19.5, -1.92, 46.07, "Si 1.99", 0.32, 3.6], [26.2, -1.28, 30.83, "Si 1.59", 7.45, 11.79], [27.6, -1.17, 25.81, "Si 1.59", 12.29, 11.98], [36.1, -0.63, 12.9, "Si 2.14", 31.09, 6.02], [49.1, 0.01, 9.46, "Si 2.65", 23.76, 16.85], [118.4, 2.49, 1.95, "Si 2.35", 15.69, 30.46], [241.8, 3.82, 0.93, "Si 2.88", 11.66, 25.28], [367.8, 4.32, 0.18, "Si 2.69", 11.33, 22.12], [535.8, 3.93, 0.24, "Si 2.87", 8.4, 19.46]]}}, "the_hardest_collision": {"about": "The step with the greatest force on the projectile, before anything had left. Its potential energy counts from the slab at rest and the projectile far away, and is a single point in each method on r²SCAN's structures. ", "fs": 27.6, "depth_Å": -1.17, "nearest_atom": "Si", "distance_Å": 1.59, "r²SCAN_force_eV_per_Å": 42.9, "the_projectile's_kinetic_energy_eV": 25.81, "potential_energy_eV": {"r²SCAN": 11.97, "r²SCAN+rVV10": 11.82, "PBEsol": 11.39, "RPBE": 12.52}, "the_methods'_spread": "1.13 eV, which is 2% of the impact's energy"}, "afterwards": {"about": "The slab was relaxed in r²SCAN to forces of 0.06 eV/Å, which can leave a few tenths of an eV of strain. The lasting energy is that of this slab over the untouched slab's and the free projectile's. The other methods' are single points on r²SCAN's structures. One k-point couples the damage to its periodic images, so each method's value includes +1.45 eV, by which a shifted 2×2 mesh changes r²SCAN's on the same structures.", "lasting_energy_eV (negative is downhill)": {"r²SCAN": 12.81, "r²SCAN+rVV10": 12.49, "PBEsol": 10.03, "RPBE": 11.91}, "methods_on_its_sign": "they agree", "starting_places_with_no_like_atom_within_1_Å": "6 Si", "net_moment_before_and_after_μB": [0.0, 2.0], "the_projectile's_place": "-0.33 0.35 -3.90", "the_furthest_moves_of_over_1_Å": ["Si from -0.09 -0.03 -0.01 to 1.96 -2.08 -5.57", "Si from 2.19 -2.32 -5.55 to 4.87 -5.02 -8.03", "Si from 0.79 -0.92 -4.31 to 2.77 -1.49 -1.75", "Si from 1.47 -1.60 -0.71 to 3.46 -3.51 0.27", "Si from 3.53 -0.79 -1.44 to 4.64 -1.51 -0.29", "Si from -0.60 0.47 -5.55 to 0.33 -0.46 -6.44", "Si from -1.93 1.80 -4.08 to -2.66 2.56 -3.18"]}, "starting_structure": {"about": "36 atoms at and beneath the first contact, relaxed in r²SCAN. All places are in Cartesian Å, with x and y from the aim, and z from the host's top. The line of flight crosses x = y = 0 at z = -0.01.", "cell": [[10.872, 10.872, 0.0], [-10.872, 10.872, 0.0], [0.0, 0.0, 25.9]], "r²SCAN_gap_on_these_k-points_eV": 0.43, "atoms": ["Si 4.44 0.87 0.00", "Si -1.00 -4.56 0.00", "Si -1.00 6.31 0.00", "Si -6.43 0.87 0.00", "Si -0.09 -0.03 -0.01", "Si -3.97 3.84 -0.70", "Si 1.47 -1.60 -0.71", "Si 2.88 2.43 -0.71", "Si -2.56 -3.00 -0.71", "Si 0.66 -3.66 -1.43", "Si -4.78 1.78 -1.43", "Si 6.10 1.78 -1.43", "Si 3.53 -0.79 -1.44", "Si -1.91 4.65 -1.43", "Si -1.91 -6.22 -1.43", "Si 0.82 1.62 -1.45", "Si -1.75 -0.95 -1.45", "Si 3.69 4.49 -1.45", "Si -4.62 -3.81 -1.45", "Si -0.55 3.14 -2.67", "Si -3.26 0.42 -2.67", "Si 4.89 -2.30 -2.68", "Si 2.17 -5.02 -2.67", "Si 2.18 0.41 -2.98", "Si -0.54 -2.30 -2.98", "Si 4.90 3.13 -2.98", "Si -3.26 -5.02 -2.98", "Si -1.93 1.80 -4.08", "Si 0.84 4.47 -4.08", "Si -4.60 -0.96 -4.08", "Si 3.51 -3.64 -4.08", "Si 0.79 -0.92 -4.31", "Si 3.55 1.75 -4.31", "Si -1.88 -3.68 -4.31", "Si -0.60 0.47 -5.55", "Si 2.19 -2.32 -5.55"]}, "run_times": ["r²SCAN relaxation in VASP (176 atoms): 1,310 s on 32 vCPUs (Intel Xeon).", "single points of a free atom or molecule in VASP, in several spin states (r²SCAN) (1 atoms): 33 s on 16 vCPUs (AMD EPYC).", "a leg of a r²SCAN trajectory in VASP, 7 runs (177 atoms): 2,422 to 7,817 s each on 32 vCPUs (AMD EPYC, Intel Xeon).", "single points in VASP (r²SCAN, r²SCAN+rVV10, PBEsol, RPBE), 3 runs (176 to 177 atoms): 286 to 1,307 s each on 32 vCPUs (AMD EPYC).", "single points of a free atom or molecule in VASP, in several spin states (r²SCAN, r²SCAN+rVV10, PBEsol, RPBE) (1 atoms): 46 s on 16 vCPUs (AMD EPYC).", "r²SCAN relaxation in VASP, after an impact (177 atoms): 3,079 s on 32 vCPUs (AMD EPYC).", "single point in VASP (r²SCAN), 2 runs (176 to 177 atoms): 540 to 1,725 s each on 32 vCPUs (AMD EPYC, Intel Xeon).", "r²SCAN single point in VASP, with Bader's charges by critic2 (176 atoms): 283 s on 32 vCPUs (AMD EPYC)."]}